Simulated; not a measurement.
{"material": "Fd-3m Bi₂Ir₂O₇(100) on R-3c Cr₂O₃(01-12)", "family": "metals on semiconductors and insulators", "design": {"substrate": "Cr2O3", "film": "Bi2Ir2O7", "fit": 1}, "method": "One abrupt interface between two stoichiometric slabs in vacuum, at 0 K, with the film strained to the substrate. Indices are on the axes of each space group's standard setting. Each crystal was relaxed beforehand in r²SCAN+rVV10 in VASP. The learned potential PET-MAD ranked its faces and endings, and with D3 chose the arrangement, and but for magnetic metals and some other magnets set the film's thinning and inner displacements and each slab's far face, which DFT holds as they are. r²SCAN+rVV10 in our DFT code (PAW, 480 eV, dipole correction) relaxed up to 6 Å on each side of the interface, and the same atoms of each slab alone, for up to three pairs of endings. The values are those of the pair with the highest work of separation less the cost of its two cuts, which is the potential's less what the bare slabs gain in DFT. Band edges are those of the unstrained bulk crystals in HSE06, plus any spin–orbit shift from r²SCAN in VASP, lined up by the atoms' potentials in each slab's middle, and followed to the interface along any field there.", "check_against_measurements": {"summary": "The barriers were compared with published measurements on 249 pairs, whatever face was measured and with a pair's two barriers related by its measured gap, and were 0.45 eV off for electrons and 0.53 for holes (root mean square), with the largest misses on wide gaps. Their differences between two substrates under one metal beat predicting none, though for electrons only narrowly without the gaps of over 5 eV, but those between two metals on one substrate didn't: they were 0.44 eV off against 0.38, though 70% of those measured at 0.2 eV or more had the right sign. The works were compared with those of 62 pairs, mostly from liquid drops on ceramics or glass and then raised by 28% (the median by which the solid metals' calculated surface energies exceed their liquids' measured surface tensions), and were 0.76 J/m² too high on average, most of all on nitrides, SiC and diamond, and their differences were worse than predicting none (1.04 against 0.54 J/m²). The dipole is unchecked. Where two metals' barriers were calculated to differ by 0.65 eV or more, the measured difference was typically a third of that, so a ranking of metals is the calculation's, and may not hold in real contacts. The 25 electron barriers that were calculated at 0.6 eV or less, with 1.5 eV or more for holes, were 0.5 eV too low on average. About a fifth of the library was added after this comparison: most of its magnets, ordered alloys and semimetals, every crystal of over 24 atoms, and those with Pr, Nd or a noble gas. Eleven electron barriers with those metals, seven of them Cr's, were then 0.77 eV off, or 0.43 without Cr on BN, which was 2.2 eV too low. Three more were stopped unfinished.", "properties": {"electron barrier": {"bar": "missed, with an error in a change of substrate of 0.63 eV, against a bar of 0.40 and 1.31 for predicting no change", "least_change_taken_as_resolved": "0.65 eV"}, "hole barrier": {"bar": "missed, with an error in a change of substrate of 0.80 eV, against a bar of 0.40 and 1.71 for predicting no change", "least_change_taken_as_resolved": "0.8 eV"}}, "failed": {"a barrier's change between two metals on one substrate": "an error of 0.44 eV, against a bar of 0.40 and 0.38 for predicting no change", "work of separation": "an error in a change of 1.04 J/m², against a bar of 0.45 and 0.54 for predicting no change"}}, "known_limit": "Against measurements of liquid metals on crystals with a gap, this method's works of separation did worse than predicting no change. They are those of ideal, clean faces, and can be many times the measured ones, above all on diamond, SiC and nitrides. Our DFT code often warns that a k-mesh, which is shifted off Γ, lacks the crystal's symmetry. For 107 bulk crystals with that warning, the HSE06 gaps were within 0.1 eV of VASP's. Its effect on the slabs is untested.", "warnings": ["HSE06 can miss a magnet's gap by over 1 eV. It makes those of iron(III)'s and chromium(III)'s oxides too wide, and those of manganese(II)'s compounds too narrow.", "Nothing tests how far the two crystals would react in time, or whether this interface could be grown. Other faces, endings or oxygen contents can give very different values."], "caution": "Some of these results are doubtful; see the notes after them.", "substrate": {"formula": "Cr2O3", "space_group": "R-3c", "lattice_lengths_A": [4.943, 4.943, 13.626], "face": "(01-12)", "cells_in_the_ending": 1, "outer_planes_before_relaxing": "O₂, Cr₂ at 0.4 Å, O₂ at 1.1 Å, Cr₂ at 1.8 Å", "on_the_relaxed_bare_face": "each element's outermost atom lies at a depth of 0.0 Å for O and 0.5 Å for Cr", "space_group_note": "The group is that without the spins. The cell was relaxed in a magnetic order of lower symmetry.", "hse06_gap_eV": 4.54, "r2scan_rvv10_gap_without_spin_orbit_coupling_eV": 2.59, "spin_orbit_coupling_included": false, "bare_ionisation_energy_eV": 6.88, "bare_electron_affinity_eV": 2.33}, "film": {"formula": "Bi2Ir2O7", "space_group": "Fd-3m", "lattice_lengths_A": [10.308, 10.308, 10.308], "face": "(100)", "cells_in_the_ending": 1, "outer_planes_before_relaxing": "BiIr, O at 0.8 Å, O₅ at 1.3 Å, O at 1.7 Å (the cut goes through a plane of Bi₂Ir₂, and leaves it partly filled, with BiIr)", "on_the_relaxed_bare_face": "each element's outermost atom lies at a depth of 0.0 Å for O, 1.5 Å for Bi and 1.5 Å for Ir", "note": "The lattice lengths are the unstrained crystal's, and the bare levels the strained film's.", "bare_work_function_eV": 4.91}, "fit": "1 cell of Bi₂Ir₂O₇(100) on 2 of Cr₂O₃(01-12), with [01-1] along [20-2-1], in 53.0 Å² and 155 atoms; the film is strained by +4.1% and −4.1% in the plane and +0.2% along its normal", "values": {"electron_barrier_eV": 2.26, "hole_barrier_eV": 2.29, "work_of_separation_J_per_m2": 1.31, "shortest_distance_across_A": 1.92, "interface_dipole_eV": 0.32}, "standard_errors": {}, "definitions": {"electron_barrier_eV": "The substrate's conduction edge less the Fermi level.", "hole_barrier_eV": "The Fermi level less the substrate's valence edge.", "work_of_separation_J_per_m2": "The energy to part the interface into two relaxed slabs, with the film still strained.", "shortest_distance_across_A": "The shortest distance between an atom of the substrate and one of the film.", "interface_dipole_eV": "How far joining raises the film's levels against the substrate's, from where a common vacuum level puts them."}, "search": ["the learned potential PET-MAD, with D3's dispersion, relaxed 32 placings, and has a work of separation of 1.25 J/m² for this one", "Cr₂O₃ ends, before relaxing and in one cell of its face, in O₂, Cr₂ at 0.4 Å, O₂ at 1.1 Å, Cr₂ at 1.8 Å", "Bi₂Ir₂O₇ ends, before relaxing and in one cell of its face, in BiIr, O at 0.8 Å, O₅ at 1.3 Å, O at 1.7 Å (the cut goes through a plane of Bi₂Ir₂, and leaves it partly filled, with BiIr)", "the potential has no spin, and was given Ga in place of Cr"], "other_endings": [], "bonding": "shortest distance across 1.92 Å (O–Cr, the film's atom first); contacts within 1.17 times their covalent radii and 0.7 Å of both atoms' shortest: O–Cr 3.8 per nm² at 1.92–2.00 Å, Ir–O 5.7 per nm² at 2.08–2.29 Å, Ir–Cr 1.9 per nm² at 2.65 Å, Bi–Cr 1.9 per nm² at 2.67 Å", "magnetism": ["bulk Cr₂O₃ is antiferromagnetic, with 2.8 µB on Cr, which came lowest from 10 collinear starts in VASP's r²SCAN before it was relaxed, by 23 meV for each magnetic atom; longer and non-collinear orders weren't tried, and the real crystal's may differ", "in our DFT code's spheres, which differ from VASP's, its magnetic atoms nearest the interface have 2.3 µB on Cr, against 2.3 µB on Cr at the bare face; inside the slab they have 2.3 to 2.4 µB on Cr", "Cr₂O₃'s cells are counted as magnetic ones, and its slab's moments needn't cancel", "with spins started as in the bulk, the joined cell has −0.2 µB, and its parts 0.0"], "moments_of_the_structures_atoms_bohr_magnetons": [-0.02, -0.02, -2.3, -2.3, -0.02, -0.02, 2.3, 2.3, 0.01, 0.01, -0.0, -0.0, -2.29, -2.29, 0.0, 0.0, 2.35, 2.35, 0.0, 0.0, -0.0, 0.0, -2.34, -2.34, 0.0, 0.0, 2.34, 2.34, -0.0, -0.0, 0.0, -0.0, -2.34, -2.34, 0.0, -0.0, 2.32, 2.34, -0.0, 0.0, -0.0, -0.0, -2.31, -2.31, 0.02, -0.0, 2.29, 2.31, 0.01, 0.02, -0.02, -0.02, -2.3, -2.3, -0.02, -0.02, 2.3, 2.3, 0.01, 0.01, -0.0, -0.0, -2.29, -2.29, 0.0, 0.0, 2.35, 2.35, 0.0, 0.0, -0.0, -0.0, -2.34, -2.34, 0.0, 0.0, 2.34, 2.34, 0.0, 0.0, 0.0, 0.0, -2.34, -2.34, -0.0, 0.0, 2.33, 2.33, -0.0, 0.0, -0.0, 0.01, -2.27, -2.33, -0.0, 0.03, 2.33, 2.3, 0.02, 0.02, 0.0, 0.0, 0.0, 0.0, 0.0, 0.0, 0.0, 0.0, 0.0, 0.0, 0.0, 0.01, 0.01, 0.0, 0.0, 0.0, -0.0, -0.0, 0.0, -0.0, 0.0, 0.0, -0.0, -0.02, 0.0, 0.0, 0.0, -0.0, 0.0, 0.0, 0.01, 0.0, 0.0, 0.03, 0.01, 0.01, -0.0, 0.0, -0.01, -0.03, 0.0, -0.0, 0.0, 0.0, -0.0, -0.11, -0.01, -0.0, -0.01, -0.02, -0.03, -0.0, -0.01, -0.0, -0.01], "structure": {"cell_A": [[4.943, 5.364, 0.0], [-4.943, 5.364, 0.0], [0.0, 0.0, 44.8]], "symbols": "O O Cr Cr O O Cr Cr O O O O Cr Cr O O Cr Cr O O O O Cr Cr O O Cr Cr O O O O Cr Cr O O Cr Cr O O O O Cr Cr O O Cr Cr O O O O Cr Cr O O Cr Cr O O O O Cr Cr O O Cr Cr O O O O Cr Cr O O Cr Cr O O O O Cr Cr O O Cr Cr O O O O Cr Cr O O Cr Cr O O Bi Ir O O O O O O O Bi Bi Ir Ir O O O O O O O Bi Bi Ir Ir O O O O O O O Bi Bi Ir Ir O O O O O O O Bi Bi Ir Ir O O O O O O O Bi Ir", "substrate_atoms": 100, "positions_from_the_learned_potential_A": [[-3.21, 6.52, 7.0], [0.75, 3.84, 7.0], [0.16, 5.62, 7.42], [2.32, 2.94, 7.42], [-0.96, 7.12, 7.98], [3.43, 4.44, 7.98], [-2.44, 5.94, 8.79], [-0.03, 8.62, 8.79], [0.77, 5.18, 9.24], [1.7, 2.5, 9.24], [-0.76, 8.77, 10.57], [-1.71, 6.09, 10.57], [-2.47, 8.0, 10.97], [0.0, 10.68, 10.97], [1.52, 4.1, 11.73], [0.95, 1.42, 11.73], [-0.0, 8.34, 12.43], [-2.47, 5.66, 12.43], [-1.71, 7.48, 12.84], [4.18, 4.8, 12.84], [-3.23, 5.67, 14.24], [0.76, 2.99, 14.24], [-0.0, 10.18, 14.65], [-2.47, 7.5, 14.65], [-0.95, 6.38, 15.35], [-1.52, 9.06, 15.35], [2.47, 5.26, 16.06], [-0.0, 7.94, 16.06], [0.76, 4.39, 16.47], [-3.23, 7.08, 16.47], [-0.76, 7.95, 17.86], [3.23, 5.27, 17.86], [-2.47, 7.09, 18.27], [-0.0, 9.77, 18.27], [1.5, 3.24, 19.01], [-3.97, 5.9, 19.02], [0.01, 7.4, 19.73], [2.44, 4.74, 19.73], [-1.71, 6.64, 20.14], [-0.79, 9.31, 20.09], [1.79, 4.91, 21.53], [0.72, 2.17, 21.47], [-0.12, 9.56, 21.8], [-2.5, 6.88, 21.87], [-0.94, 5.56, 22.65], [-1.42, 8.32, 22.68], [2.37, 4.41, 23.64], [0.13, 7.1, 23.16], [0.71, 3.53, 23.6], [-3.1, 6.3, 23.68], [1.73, 6.52, 7.0], [0.75, 9.2, 7.0], [0.16, 0.25, 7.42], [-2.62, 2.94, 7.42], [-0.96, 1.76, 7.98], [-1.51, 4.44, 7.98], [2.51, 5.94, 8.79], [-0.03, 3.26, 8.79], [-4.17, 5.18, 9.24], [1.7, 7.86, 9.24], [-0.76, 3.41, 10.57], [3.24, 6.09, 10.57], [2.47, 8.0, 10.97], [0.0, 5.32, 10.97], [-3.42, 4.1, 11.73], [0.95, 6.78, 11.73], [-0.0, 2.98, 12.43], [2.47, 5.66, 12.43], [-1.71, 2.12, 12.84], [-0.76, 4.8, 12.84], [1.71, 5.67, 14.24], [0.76, 8.36, 14.24], [-0.0, 4.81, 14.65], [2.47, 7.5, 14.65], [3.99, 6.38, 15.35], [-1.52, 3.69, 15.35], [-2.47, 5.26, 16.06], [-0.0, 2.57, 16.06], [0.76, 9.76, 16.47], [1.71, 7.08, 16.47], [-0.76, 2.59, 17.86], [-1.71, 5.27, 17.86], [2.47, 7.09, 18.27], [-0.0, 4.41, 18.27], [1.51, 8.6, 19.02], [0.96, 5.91, 19.02], [0.01, 2.05, 19.72], [-2.47, 4.72, 19.76], [3.26, 6.63, 20.13], [-0.78, 3.95, 20.18], [-3.3, 4.83, 21.52], [0.82, 7.58, 21.47], [0.09, 4.07, 21.9], [2.56, 6.71, 21.88], [4.01, 5.59, 22.81], [-1.63, 2.83, 22.93], [-2.6, 4.5, 23.3], [0.13, 1.7, 23.62], [0.94, 8.74, 24.03], [1.73, 6.29, 23.82], [0.31, 1.93, 37.8], [0.78, 7.85, 37.52], [-0.52, 6.54, 37.17], [1.7, 3.34, 37.19], [2.06, 6.77, 36.75], [-3.15, 5.97, 36.69], [-0.99, 3.45, 36.72], [-0.12, 9.25, 36.74], [-0.55, 1.02, 36.04], [0.56, 4.86, 35.79], [-1.98, 7.57, 35.66], [-4.31, 5.01, 35.35], [-1.84, 2.27, 35.32], [-3.12, 3.6, 34.57], [-0.63, 6.19, 34.35], [-0.62, 3.16, 34.1], [-0.58, 9.5, 34.06], [2.28, 6.35, 34.04], [-3.5, 6.32, 34.09], [1.83, 3.63, 33.63], [0.57, 7.64, 32.94], [-1.79, 4.97, 32.86], [0.63, 2.29, 32.83], [3.06, 4.95, 32.83], [-0.64, 0.92, 32.01], [-3.11, 3.6, 31.56], [-3.11, 6.76, 31.55], [1.83, 5.82, 31.56], [-1.09, 8.97, 31.55], [-0.19, 3.6, 31.56], [-0.64, 6.29, 31.09], [-4.34, 4.97, 30.21], [-1.77, 2.31, 30.22], [0.65, 4.94, 30.27], [-1.87, 7.63, 30.31], [1.9, 3.64, 29.5], [-0.53, 1.03, 28.39], [-0.56, 8.43, 29.13], [-0.65, 4.06, 28.95], [-2.55, 6.18, 29.17], [1.53, 6.27, 29.08], [-3.13, 3.7, 28.62], [0.36, 2.5, 27.08], [3.03, 4.92, 27.44], [0.68, 7.62, 27.89], [-1.9, 5.04, 27.75], [-0.44, 6.18, 27.14], [2.55, 3.87, 25.41], [1.97, 6.92, 26.58], [-2.94, 6.33, 26.55], [-1.44, 3.8, 26.21], [-0.25, 8.8, 26.67], [-0.61, 1.45, 25.38], [-1.38, 7.32, 25.47], [2.61, 7.77, 24.96]], "relaxed_positions_A": [[-3.21, 6.52, 7.0], [0.75, 3.84, 7.0], [0.16, 5.62, 7.42], [2.32, 2.94, 7.42], [-0.96, 7.12, 7.98], [3.43, 4.44, 7.98], [-2.44, 5.94, 8.79], [-0.03, 8.62, 8.79], [0.77, 5.18, 9.24], [1.7, 2.5, 9.24], [-0.76, 8.77, 10.57], [-1.71, 6.09, 10.57], [-2.47, 8.0, 10.97], [0.0, 10.68, 10.97], [1.52, 4.1, 11.73], [0.95, 1.42, 11.73], [0.0, 8.34, 12.43], [-2.47, 5.66, 12.43], [-1.71, 7.48, 12.84], [4.18, 4.8, 12.84], [-3.23, 5.67, 14.24], [0.76, 2.99, 14.24], [0.0, 10.18, 14.65], [-2.47, 7.5, 14.65], [-0.95, 6.38, 15.35], [-1.52, 9.06, 15.35], [2.47, 5.26, 16.06], [0.0, 7.94, 16.06], [0.76, 4.39, 16.47], [-3.23, 7.08, 16.47], [-0.76, 7.95, 17.86], [3.23, 5.27, 17.86], [-2.47, 7.09, 18.27], [0.0, 9.77, 18.27], [1.52, 3.29, 18.98], [-3.99, 5.97, 18.97], [0.01, 7.54, 19.65], [2.47, 4.85, 19.69], [-1.7, 6.68, 20.07], [-0.75, 9.36, 20.11], [1.71, 4.85, 21.49], [0.72, 2.16, 21.48], [0.0, 9.38, 21.92], [-2.49, 6.71, 21.87], [-0.95, 5.57, 22.57], [-1.51, 8.26, 22.59], [2.37, 4.4, 23.42], [0.07, 7.13, 23.13], [0.69, 3.56, 23.63], [-3.17, 6.31, 23.66], [1.73, 6.52, 7.0], [0.75, 9.2, 7.0], [0.16, 0.25, 7.42], [-2.62, 2.94, 7.42], [-0.96, 1.76, 7.98], [-1.51, 4.44, 7.98], [2.51, 5.94, 8.79], [-0.03, 3.26, 8.79], [-4.17, 5.18, 9.24], [1.7, 7.86, 9.24], [-0.76, 3.41, 10.57], [3.24, 6.09, 10.57], [2.47, 8.0, 10.97], [0.0, 5.32, 10.97], [-3.42, 4.1, 11.73], [0.95, 6.78, 11.73], [0.0, 2.98, 12.43], [2.47, 5.66, 12.43], [-1.71, 2.12, 12.84], [-0.76, 4.8, 12.84], [1.71, 5.67, 14.24], [0.76, 8.36, 14.24], [0.0, 4.81, 14.65], [2.47, 7.5, 14.65], [3.99, 6.38, 15.35], [-1.52, 3.69, 15.35], [-2.47, 5.26, 16.06], [0.0, 2.57, 16.06], [0.76, 9.76, 16.47], [1.71, 7.08, 16.47], [-0.76, 2.59, 17.86], [-1.71, 5.27, 17.86], [2.47, 7.09, 18.27], [0.0, 4.41, 18.27], [1.52, 8.66, 18.96], [0.96, 5.97, 18.97], [-0.0, 2.17, 19.67], [-2.46, 4.85, 19.66], [3.24, 6.66, 20.09], [-0.78, 3.98, 20.08], [-3.24, 4.89, 21.47], [0.82, 7.56, 21.41], [0.0, 3.97, 21.92], [2.49, 6.61, 21.9], [3.99, 5.52, 22.69], [-1.59, 2.84, 22.75], [-2.53, 4.52, 23.24], [0.07, 1.73, 23.4], [0.89, 8.82, 23.77], [1.73, 6.3, 23.71], [0.33, 1.97, 37.63], [0.8, 7.89, 37.35], [-0.5, 6.58, 37.01], [1.72, 3.38, 37.03], [2.08, 6.81, 36.59], [-3.13, 6.01, 36.53], [-0.97, 3.49, 36.55], [-0.1, 9.29, 36.58], [-0.53, 1.06, 35.88], [0.58, 4.9, 35.62], [-1.96, 7.61, 35.5], [-4.29, 5.05, 35.18], [-1.82, 2.31, 35.16], [-3.1, 3.64, 34.4], [-0.61, 6.23, 34.19], [-0.6, 3.2, 33.94], [-0.56, 9.54, 33.9], [2.3, 6.39, 33.88], [-3.48, 6.35, 33.93], [1.85, 3.67, 33.46], [0.59, 7.67, 32.77], [-1.77, 5.01, 32.7], [0.65, 2.33, 32.66], [3.08, 4.99, 32.66], [-0.62, 0.96, 31.85], [-3.09, 3.64, 31.39], [-3.09, 6.79, 31.39], [1.85, 5.86, 31.39], [-1.07, 9.01, 31.39], [-0.17, 3.64, 31.39], [-0.62, 6.33, 30.93], [-4.32, 5.01, 30.06], [-1.76, 2.32, 30.04], [0.67, 4.98, 30.11], [-1.86, 7.67, 30.16], [1.91, 3.66, 29.33], [-0.51, 1.08, 28.28], [-0.57, 8.49, 28.95], [-0.63, 4.07, 28.81], [-2.54, 6.2, 29.04], [1.54, 6.32, 28.94], [-3.1, 3.7, 28.48], [0.38, 2.53, 26.92], [3.11, 4.9, 27.24], [0.69, 7.66, 27.75], [-1.88, 5.05, 27.64], [-0.47, 6.25, 27.0], [2.55, 3.86, 25.25], [1.97, 6.94, 26.45], [-2.97, 6.24, 26.4], [-1.37, 3.81, 26.08], [-0.22, 8.83, 26.47], [-0.64, 1.45, 25.24], [-1.42, 7.29, 25.34], [2.63, 7.79, 24.85]], "largest_force_eV_per_A": 0.121}, "notes_on_the_results": {"warnings": ["The joined cell has rearranged, moving an atom of O in Bi₂Ir₂O₇ by 1.2 Å, and another search could end elsewhere.", "Alone, the slab of Bi₂Ir₂O₇ has rearranged, moving an atom of O by 2.4 Å. Its bare levels are that slab's, and the work is measured against it."]}, "run_times": ["structure search with the learned potential PET-MAD and D3 (155 atoms): 664 s on 16 vCPUs (AMD EPYC).", "r²SCAN+rVV10 potentials and edges of a bulk crystal in our DFT code (10 atoms): 21 s on 16 vCPUs (AMD EPYC).", "HSE06 band edges of a bulk crystal in our DFT code (10 atoms): 43 s on 16 vCPUs (Intel Xeon).", "r²SCAN+rVV10 relaxation of a slab in our DFT code, 4 runs (55 to 155 atoms): 75 to 1,184 s each on 16 vCPUs (AMD EPYC).", "r²SCAN+rVV10 single point of a slab in our DFT code (155 atoms): 652 s on 60 vCPUs (Intel Xeon).", "r²SCAN+rVV10 single point of a slab in our DFT code, 2 runs (55 to 100 atoms): 24 to 117 s each on 16 vCPUs (AMD EPYC)."]}